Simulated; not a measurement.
{"property": "nucleation of a metal on a surface: a small cluster", "metal": "Mg", "atoms": 2, "substrate": "Mo(110), with half a layer of O in threefold hollows (2×1)", "series": ["Mg clusters on Mo(110), with half a layer of O in threefold hollows (2×1), by the number of atoms", "Clusters of 2 atoms on Mo(110), with half a layer of O in threefold hollows (2×1), by the metal", "Clusters of 2 Mg atoms, by the substrate"], "slab": "The slab was cut from the bulk crystal, with 4 atomic layers. The lowest 2 are held at the bulk's places. Its cell has 72 atoms. The pattern of O is borrowed from W(110).", "method": "Plane-wave PAW DFT, with a dipole correction, a 3×3 k-mesh and 0.15 eV of Gaussian smearing, from which the energies are extrapolated to none. r²SCAN+rVV10 (cutoff 570 eV) chose the structures. RPBE (510 eV) and PBEsol (510 eV) relaxed those again wherever they give a value, with no wider search. All are on r²SCAN+rVV10's lattice. In the DFT code each final energy had a search for lower electronic states with collinear spins, which doesn't try every magnetic order. There is no spin–orbit, zero-point or thermal term, and no vibrations were calculated. The free atom is in each method's lowest state, which needn't be the real atom's.", "search": "The learned potentials PET-MAD-S v1.6.0 and PET-OMat-S v1.0.0 (with D3) and a third one relaxed 430 random, grown and altered starts, and any that split or came within 4.3 Å of its periodic image was dropped. r²SCAN+rVV10 at 450 eV on a 2×2 k-mesh shifted off Γ began to relax 7 of their low structures, and went on with 4, of which 2 had the full settings. A potential also chose some of the relaxations' steps, but every structure here ends on DFT's own forces (at most 0.06 eV/Å, or 0.08 in the other relaxed methods).", "definitions": "On the learned potentials most of this metal's clusters break bonds of this surface, so flat and heaped ones aren't compared. The energies are of the lowest structure that was met by relaxing clusters onto the surface, and include any reaction, so the binding against free atoms is only a lower bound. A positive binding is a gain.", "known_errors": "This method missed our own marks against measurements. In r²SCAN+rVV10, dimers' binding on metals had a median error of 47% (0.09 eV; always guessing the measured median gives 34%), too strong in 6 of 14, with the right sign in 10 of 11 changes over 0.1 eV. Lone atoms' binding, nearly all on metals, had a median error of 26% (0.53 eV; always guessing the measured median gives 15%), too strong in 21 of 26, with the right sign in 48 of 62 changes over 0.1 eV. Whether the flat cluster of six is the lower gave the observed wetting in 50 of 59 pairs, and wrongly said 'wets' in 9 and 'does not wet' in 0, while guessing that metals alone are wetted gets 50. No nitride, silica or passivated face was among these. A search of twice the effort from another seed, on 5 random pairs of this sort, ended over 0.1 eV lower for 3 of 10 structures and as much higher for 1 (by at most 0.6 eV, or 4% of that one's binding against free atoms).", "doubts": ["Some of these results are doubtful; see the notes after them."], "energies_eV": {"binding per atom, against lone adatoms": {"r²SCAN+rVV10": 0.09, "RPBE": 0.16, "PBEsol": 0.11}, "energy per atom over the bulk metal": {"r²SCAN+rVV10": -0.48, "RPBE": -0.23, "PBEsol": -0.35}, "binding per atom, against free atoms": {"r²SCAN+rVV10": 2.3, "RPBE": 1.57, "PBEsol": 2.07}}, "agreement_on_the_sign": {"binding per atom, against lone adatoms": "all 3 methods agree"}, "structures_in_r²SCAN+rVV10": {"surface_cell_ang": [[10.89, 0.0], [-3.63, 10.27]], "lowest": {"shape": "a line", "raised_atoms": 0, "distances_between_neighbours_ang": [2.84], "each_atom's_nearest_in_the_slab_ang": ["O 1.97", "O 1.96, O 1.97"], "heights_over_the_clean_slab's_highest_atom_but_H_ang": [1.3, 1.39], "largest_move_of_a_slab_atom_but_H_ang": 0.2, "atoms'_Hirshfeld_moments_muB": [0.0, 0.0], "moment_of_the_cell_muB": 0.0, "work_function_eV": 3.88, "binding_within_the_cluster_lifted_off_and_frozen_eV": -0.09, "binding_of_that_frozen_cluster_to_the_slab_eV": 4.68, "distance_to_its_periodic_image_ang": 8.1, "atoms_from_its_middle_ang": ["Mg -1.40 -0.23 -0.05", "Mg 1.40 0.23 0.05"], "nearest_slab_atoms_ang": ["O 2.52 -0.80 -1.19", "O 1.64 1.74 -1.19", "O -2.90 -0.83 -1.19", "Mo -1.60 -1.77 -2.51", "Mo -2.53 0.83 -2.52", "Mo 0.05 0.93 -2.51", "Mo 2.96 0.84 -2.50", "Mo 0.98 -1.60 -2.49"]}}, "lone_adatom": {"binding_against_the_free_atom_eV": {"r²SCAN+rVV10": 2.2, "RPBE": 1.41, "PBEsol": 1.96}, "in_r²SCAN+rVV10": {"each_atom's_nearest_in_the_slab_ang": ["O 1.95, O 1.97"], "heights_over_the_clean_slab's_highest_atom_but_H_ang": [1.15], "largest_move_of_a_slab_atom_but_H_ang": 0.2, "bader_charge_e": 1.46, "atoms'_Hirshfeld_moments_muB": [0.0], "moment_of_the_cell_muB": 0.0, "work_function_eV": 4.0}}, "free_atom's_unpaired_electrons": {"r²SCAN+rVV10": 0.0, "RPBE": 0.0, "PBEsol": 0.0}, "bulk_metal_cohesive_energy_eV": {"r²SCAN+rVV10": 1.82, "RPBE": 1.33, "PBEsol": 1.72}, "clean_slab_in_r²SCAN+rVV10": {"work_function_eV": 5.16}, "notes_on_the_results": {"doubts": ["On the learned potentials, bonds of the slab parted under 53% of the clusters of four that were let down on it. Such structures are many, so a lower one may well have been missed, for the lone adatom too."]}, "run_times": ["relaxations with a learned potential, and not DFT, 3 runs (73 to 74 atoms): 5 to 13 s each on one shared H100.", "search for a cluster's structures on the learned potential PET-MAD-S v1.6.0, 2 runs (73 to 74 atoms): 134 to 413 s each on 8 vCPUs (AMD EPYC, Intel Xeon).", "search for a cluster's structures on the learned potential PET-OMat-S v1.0.0, 2 runs (73 to 74 atoms): 367 to 1,128 s each on 8 vCPUs (AMD EPYC, Intel Xeon).", "r²SCAN+rVV10 points of a first look at a cluster, in the DFT code, 8 runs (73 to 74 atoms): 10 to 13 s each on one H100.", "r²SCAN+rVV10 points of a first look at a cluster (first steps chosen on PET-OMat-S v1.0.0, corrected to them), in the DFT code, 2 runs (73 to 74 atoms): 17 s each on one H100.", "r²SCAN+rVV10 points of a first look at a cluster (first steps chosen on PET-MAD-S v1.6.0, corrected to them), in the DFT code, 3 runs (73 to 74 atoms): 18 to 20 s each on one H100.", "r²SCAN+rVV10 points that relax a cluster, with the search for lower states (first steps chosen on PET-MAD-S v1.6.0, corrected to them), in the DFT code, 2 runs (73 to 74 atoms): 59 to 93 s each on one H100.", "r²SCAN+rVV10 points that relax a cluster, with the search for lower states, in the DFT code (74 atoms): 49 s on one H100.", "RPBE points that relax a cluster, with the search for lower states (first steps chosen on PET-MAD-S v1.6.0, corrected to them), in the DFT code, 2 runs (73 to 74 atoms): 32 to 34 s each on one H100.", "PBEsol points that relax a cluster, with the search for lower states (first steps chosen on PET-MAD-S v1.6.0, corrected to them), in the DFT code, 2 runs (73 to 74 atoms): 30 to 31 s each on one H100.", "r²SCAN+rVV10 single points of a cluster lifted off its slab, with the search for lower states, in the DFT code (2 atoms): 9 s on one H100.", "r²SCAN+rVV10 relaxation of a clean slab (72 atoms): 692 s on 16 vCPUs (AMD EPYC).", "test of whether clusters break a slab's bonds, on the learned potential PET-MAD-S v1.6.0 (76 atoms): 112 s on 4 vCPUs (AMD EPYC).", "test of whether clusters break a slab's bonds, on the learned potential PET-OMat-S v1.0.0 (76 atoms): 313 s on 4 vCPUs (AMD EPYC).", "drawing of a cluster's random starts, 5 runs (73 to 75 atoms): 2 to 3 s each on 4 vCPUs (AMD EPYC, Intel Xeon).", "RPBE relaxation of a clean slab, 2 runs (72 atoms): 84 to 401 s each on 16 vCPUs (AMD EPYC).", "PBEsol relaxation of a clean slab, 2 runs (72 atoms): 57 to 295 s each on 16 vCPUs (AMD EPYC).", "r²SCAN+rVV10 single point of a clean slab, with the search for lower states, in the DFT code (72 atoms): 1,004 s on 16 vCPUs (Intel Xeon).", "r²SCAN+rVV10 states of a free atom in the DFT code (1 atoms): 65 s on 8 vCPUs (AMD EPYC).", "r²SCAN+rVV10 relaxation of a bulk metal in the DFT code (2 atoms): 13 s on 8 vCPUs (AMD EPYC).", "RPBE single point of a clean slab, with the search for lower states, in the DFT code (72 atoms): 368 s on 16 vCPUs (AMD EPYC).", "RPBE states of a free atom in the DFT code (1 atoms): 10 s on 8 vCPUs (AMD EPYC).", "RPBE relaxation of a bulk metal in the DFT code (2 atoms): 11 s on 8 vCPUs (AMD EPYC).", "PBEsol single point of a clean slab, with the search for lower states, in the DFT code (72 atoms): 280 s on 16 vCPUs (AMD EPYC).", "PBEsol states of a free atom in the DFT code (1 atoms): 8 s on 8 vCPUs (AMD EPYC).", "PBEsol relaxation of a bulk metal in the DFT code (2 atoms): 9 s on 8 vCPUs (AMD EPYC)."]}